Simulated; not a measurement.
{"property": "how strain changes a point defect's energies", "host": "α-quartz", "formula": "SiO2", "defect": "B on a site of Si paired with an interstitial Li", "symbol": "B_Si–Li_i", "method": "Plane-wave PAW DFT, in a supercell of 144 sites with one k-point away from Γ, Gaussian smearing of 0.01 eV and no symmetry, at 0 K and without vibrations, dispersion or spin–orbit coupling. Each charge starts from its own lowest site, structure and spin, which a search of many sites, rebonded shapes and random moves had found in r²SCAN and HSE06, without strain and with an older build. HSE06 relaxed the atoms to 0.005 eV/Å without strain, and to 0.01 at each strain of the series. DD-r²SCAN and r²SCAN each moved the atoms again, without strain. Each method has its own lattice and elastic constants, and its cutoff's middle is 510 eV in HSE06, 570 eV in DD-r²SCAN and 570 eV in r²SCAN. DD-r²SCAN is a dielectric-dependent global hybrid on r²SCAN, whose 41.7% of exact exchange is the inverse of r²SCAN's optical permittivity. G₀W₀ gives only the slope of the host's gap, on r²SCAN's orbitals and lattice and among 4×4×2 k-points, and warned that its gap or screening isn't converged. Each relaxed cell was searched for lower electronic states, with an open shell's net spin held. A strained one starts from the unstrained structure and magnetic order, so another form may come lower under strain. Dipoles come from the stress less the perfect supercell's, averaged over the defect's own symmetry. Charged formation energies have Kumagai and Oba's correction, with r²SCAN's static permittivity and its slope in the strain. Their dipoles take the band edge's own slope, in place of the program's estimated offset.", "known_error": "Against measurements, and as a share of their mean size, HSE06 missed the volumes of 12 dopants in Si, Ge, GaAs and diamond by 20% on average, the pressure shifts of 16 levels in Si, Ge, GaAs and InP by 19%, and the traceless dipoles of 6 defects in Si and diamond by 26%, with every clear sign right. Most of those levels' shifts are largely the band's own. No other host was checked, and so no oxide or nitride.", "definitions": "Strain and stress are positive in tension. The conventional cell's a lies along x and its b in the plane of x and y, and tensors are listed as xx, yy, zz, yz, xz and xy. The elastic dipole is minus the formation energy's slope in the strain, with the atoms' chemical potentials fixed. The relaxation volume is that energy's slope in the pressure, where 1 Å³ is 6.24 meV/GPa. It's the crystal's change of volume at a fixed number of sites. An atom's listed neighbours are only its nearest, and may leave out bonds that are over about a tenth longer. A charged defect's values depend on where its electrons go, and have the Fermi level tied to the valence band's top unless they name the conduction band. Where a strain splits either edge, dipoles and slopes take its mean, while the series takes the highest valence state and the lowest conduction one. Under biaxial strain the crystal is a film on the named plane with a free face, and under uniaxial stress a bar along the named direction with free sides, both by linear elasticity. Slopes are for the printed orientation under each equivalent plane or direction. The series takes at each sign the one that lowers the energy most, as if the defect could turn. Each charge is oriented and turned by itself, so the difference of two charges' printed slopes needn't be a level's. The values hold only for the printed form and its copies under the host's symmetry. Any form on an unlike site or along an unlike bond wasn't strained, though it can lie close in energy and have slopes of the other sign.", "notes": ["In this host relaxation volumes, and the slopes that follow from them, can depend on the supercell's size. In r²SCAN a larger supercell changed 5 of 14 tested states' relaxation volumes in this host by 12 to 26%.", "A charged state's volume from the pressure series' energies is rough in this host. A level that involves a strongly relaxed state can depend on the cell. ", "By the search it can also take the charge -2, at which it wasn't strained.", "All the methods share a supercell and k-point that needn't have the host's symmetry. Where an unpaired electron has nearly equal orbitals to choose from, that can pick one or turn the dipole.", "In HSE06 the relaxation volume of the charge +1 is -0.2 Å³ by the energies at the two pressures, against 1.0 by the stress, so it's unsure or changes quickly with the volume."], "host_crystal": {"space_group": "P3_221", "a_b_c_Å": {"HSE06": [4.982, 4.982, 5.467], "DD-r²SCAN": [4.904, 4.904, 5.392], "r²SCAN": [4.919, 4.919, 5.416]}, "volume_per_atom_Å3": {"HSE06": 13.06, "DD-r²SCAN": 12.48, "r²SCAN": 12.61}, "bulk_modulus_GPa": {"HSE06": 32, "DD-r²SCAN": 36, "r²SCAN": 38}, "elastic_constants_in_HSE06_GPa": {"C11": 87, "C12": -3, "C13": 7, "C14": 20, "C24": -20, "C33": 94, "C44": 55, "C56": 20, "C66": 45}, "band_gap_eV": {"HSE06": 7.7, "DD-r²SCAN": 10.63, "r²SCAN": 6.61}, "gap_under_pressure_meV_per_GPa": {"HSE06": 105.0, "DD-r²SCAN": 129.0, "r²SCAN": 93.1, "G₀W₀": 77.2}, "dipole_to_add_per_unit_charge_for_the_conduction_band_in_HSE06_eV": [3.5, 3.5, 3.0, 0.0, 0.0, 0.0]}, "states": [{"charge": 1, "net_spin_μB": 1, "structure_in_HSE06": {"point_group_within_0.04_Å": "1", "in_words": "One B has 3 O at 1.35 to 1.41 Å, and lies 0.65 Å from a site of Si, which in the perfect crystal has 4 neighbours at a mean 1.61 Å. One Li lies between the sites, with 4 O at 1.91 to 2.08 Å. The host's other largest moves are O by 0.39 Å. The largest moments, in μB, are 0.84 on O.", "nearest_atoms_Å": ["B -0.81 1.12 0.06", "Li 0.85 -1.08 0.00", "O -0.13 2.02 0.82", "O -1.43 1.48 -1.08", "O -0.83 -0.22 0.49", "O 1.40 0.38 -1.10", "O 1.05 -2.80 -1.16", "O 2.37 -2.16 0.85"]}, "Bader_charges_and_volumes_in_HSE06": "B +2.45 e and 1.5 Å³; Li +0.91 e and 3.4 Å³; the perfect host's O -1.68 e and 18.2 Å³; the perfect host's Si +3.35 e and 2.7 Å³", "elastic_dipole_eV": {"HSE06": [4.7, -3.1, -1.3, 0.6, -4.1, -2.8], "DD-r²SCAN": [3.6, -3.2, -0.9, 0.6, -4.3, -2.9], "r²SCAN": [3.7, -2.6, -1.5, 0.2, -3.6, -2.1]}, "relaxation_volume_Å3": {"HSE06": 1.0, "DD-r²SCAN": -0.6, "r²SCAN": 0.0}, "relaxation_volume_with_the_Fermi_level_at_the_conduction_band_Å3": {"HSE06": 17.9, "DD-r²SCAN": 20.1, "r²SCAN": 14.9}, "slopes_of_the_formation_energy": {"meV_per_%_of_biaxial_strain": {"(0 0 1)": {"HSE06": -18, "DD-r²SCAN": -5, "r²SCAN": -15}}, "meV_per_%_of_strain_under_uniaxial_stress": {"[1 0 0]": {"HSE06": -47, "DD-r²SCAN": -38, "r²SCAN": -42}, "[1 1 0]": {"HSE06": 22, "DD-r²SCAN": 30, "r²SCAN": 22}, "[0 1 0]": {"HSE06": -1, "DD-r²SCAN": 2, "r²SCAN": 1}}}}, {"charge": 0, "net_spin_μB": 0, "structure_in_HSE06": {"point_group_within_0.1_Å": "2", "in_words": "One B has 4 O at 1.43 to 1.52 Å, and lies on a site of Si, which in the perfect crystal has 4 neighbours at a mean 1.61 Å. One Li lies between the sites, with 2 O at 1.86 Å and 2 O at 2.06 Å.", "nearest_atoms_Å": ["B -0.58 1.07 0.03", "Li 0.63 -1.03 0.03", "O -0.42 2.08 1.03", "O -1.54 1.44 -0.97", "O 0.74 0.71 -0.63", "O -0.93 -0.26 0.69", "O 0.82 -2.80 -0.99", "O 2.07 -2.09 1.05"]}, "Bader_charges_and_volumes_in_HSE06": "B +2.46 e and 1.2 Å³; Li +0.90 e and 3.2 Å³", "elastic_dipole_eV": {"HSE06": [-2.3, -0.8, -3.5, -0.5, -0.9, -1.3], "DD-r²SCAN": [-2.4, -1.0, -3.9, -0.6, -1.1, -1.3], "r²SCAN": [-2.2, -0.8, -3.7, -0.6, -1.0, -1.2]}, "relaxation_volume_Å3": {"HSE06": -10.6, "DD-r²SCAN": -10.3, "r²SCAN": -8.8}, "slopes_of_the_formation_energy": {"meV_per_%_of_biaxial_strain": {"(0 0 1)": {"HSE06": 26, "DD-r²SCAN": 28, "r²SCAN": 22}}, "meV_per_%_of_strain_under_uniaxial_stress": {"[1 0 0], [1 1 0]": {"HSE06": 18, "DD-r²SCAN": 18, "r²SCAN": 15}, "[0 1 0]": {"HSE06": 1, "DD-r²SCAN": 0, "r²SCAN": -3}}}}], "levels": [{"transition": "(+1/0)", "notes": ["In r²SCAN it lies outside the gap."], "above_the_valence_band_eV": {"HSE06": 0.78, "DD-r²SCAN": 2.54, "r²SCAN": -0.06}, "growth_of_its_distance_from_the_valence_band_meV_per_GPa": {"HSE06": -73, "DD-r²SCAN": -60, "r²SCAN": -55}, "growth_of_its_distance_from_the_conduction_band_meV_per_GPa": {"HSE06": 178, "DD-r²SCAN": 189, "r²SCAN": 148}}], "agreement_of_the_methods": "Each of the defect's volumes and slopes has 3 methods. Of the 10 that aren't close to zero, they differ on the sign of 1 (the volume of the charge +1), and their range is a median 23% of the largest size. They agree on the order of the charges' volumes.", "series_in_HSE06": {"hydrostatic_pressure": {"volume_change_%": [-1.5, 0.0, 1.5], "pressure_GPa": [0.52, 0.0, -0.45], "band_gap_eV": [7.754, 7.702, 7.649], "charge_+1": {"change_in_formation_energy_meV": [1, 0, 2], "the_same_at_the_conduction_band_meV": [52, 0, -52], "mean_distance_from_B_to_its_3_nearest_O_Å": [1.371, 1.371, 1.371], "mean_distance_from_Li_to_its_4_nearest_O_Å": [1.994, 1.998, 2.001]}, "charge_0": {"change_in_formation_energy_meV": [-34, 0, 34], "mean_distance_from_B_to_its_4_nearest_O_Å": [1.477, 1.478, 1.48], "mean_distance_from_Li_to_its_4_nearest_O_Å": [1.955, 1.959, 1.962]}, "(+1/0)_above_the_valence_band_eV": [0.747, 0.782, 0.814]}, "biaxial_strain_on_(0 0 1)": {"strain_%": [-2.0, -1.0, 0.0, 1.0, 2.0], "stress_GPa": [-1.82, -0.88, 0.0, 0.78, 1.53], "volume_change_per_unit_strain": 1.85, "band_gap_eV": [7.834, 7.768, 7.702, 7.633, 7.55], "rise_of_the_valence_top_beyond_its_mean_slope_meV": [-1, -1, 0, 4, 21], "charge_+1": {"change_in_formation_energy_meV": [-3, 4, 0, -16, -27], "the_same_at_the_conduction_band_meV": [129, 70, 0, -86, -179], "mean_distance_from_B_to_its_3_nearest_O_Å": [1.372, 1.372, 1.371, 1.371, 1.371], "mean_distance_from_Li_to_its_4_nearest_O_Å": [1.982, 1.99, 1.998, 2.006, 2.013]}, "charge_0": {"change_in_formation_energy_meV": [-54, -28, 0, 29, 56], "mean_distance_from_B_to_its_4_nearest_O_Å": [1.475, 1.477, 1.478, 1.48, 1.481], "mean_distance_from_Li_to_its_4_nearest_O_Å": [1.945, 1.952, 1.959, 1.965, 1.969]}, "(+1/0)_above_the_valence_band_eV": [0.731, 0.75, 0.782, 0.827, 0.865]}, "uniaxial_stress_along_[1 0 0]_unless_another_is_named": {"strain_%": [-1.0, 0.0, 1.0], "stress_GPa": [-0.8, 0.0, 0.8], "volume_change_per_unit_strain": 0.89, "band_gap_eV": [7.733, 7.702, 7.657], "rise_of_the_valence_top_beyond_its_mean_slope_meV": [0, 0, 13], "charge_+1": {"direction": ["[1 1 0]", null, "[1 0 0]"], "change_in_formation_energy_meV": [-22, 0, -36], "the_same_at_the_conduction_band_meV": [8, 0, -82], "mean_distance_from_B_to_its_3_nearest_O_Å": [1.371, 1.371, 1.37], "mean_distance_from_Li_to_its_4_nearest_O_Å": [1.998, 1.998, 2.003]}, "charge_0": {"direction": ["[1 0 0]", null, "[0 1 0]"], "change_in_formation_energy_meV": [-18, 0, 3], "mean_distance_from_B_to_its_4_nearest_O_Å": [1.477, 1.478, 1.479], "mean_distance_from_Li_to_its_4_nearest_O_Å": [1.958, 1.959, 1.966]}, "(+1/0)_above_the_valence_band_eV": [0.786, 0.782, 0.821]}}, "run_times": ["HSE06 relaxation and search for lower states of the perfect supercell, in the DFT code (144 atoms): 24 s on one H200.", "HSE06 relaxation and search for lower states, in the DFT code, 2 runs (145 atoms): 26 to 43 s each on one H100.", "HSE06 relaxations and searches for lower states under strain of the perfect supercell, in the DFT code, 2 runs (144 atoms): 36 to 37 s each on one H100.", "HSE06 relaxations and searches for lower states under strain of the perfect supercell, in the DFT code, 3 runs (144 atoms): 38 to 68 s each on one H200.", "HSE06 relaxations and searches for lower states under strain, in the DFT code, 2 runs (145 atoms): 155 to 213 s each on one H100.", "DD-r²SCAN relaxation and search for lower states of the perfect supercell, in the DFT code (144 atoms): 47 s on one H200.", "DD-r²SCAN relaxation and search for lower states, in the DFT code, 2 runs (145 atoms): 44 to 64 s each on one H100.", "r²SCAN relaxation and search for lower states of the perfect supercell, in the DFT code (144 atoms): 97 s on 8 vCPUs (AMD EPYC).", "r²SCAN relaxation and search for lower states, in the DFT code, 2 runs (145 atoms): 121 to 328 s each on 8 vCPUs (AMD EPYC 9755, Intel Xeon)."]}